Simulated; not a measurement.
{"film": "amorphous InGaZnO₄ (cooled at 3 K/ps)", "defect": "an added O₂ molecule", "series": "O₂ molecules in amorphous InGaZnO₄ (cooled at 3 K/ps), from site to site", "method": "Plane-wave PAW DFT in our DFT code, at the one k-point (¼, ¼, ¼) and at the film's own fixed lattice. r²SCAN found the structures, with the middle of a smooth cutoff at 330 eV in the searches and then at 540 eV. HSE06, DD-PBE0 and HISS are single points at those structures, at 510 eV. DD-PBE0 has 1/ε∞ = 0.275 of exact exchange, by the film's calculated ε∞, and HISS is a double range-separated hybrid. An even number of electrons was relaxed without spin, and then tested for a lower magnetic state in r²SCAN, but not in the hybrids. \"HSE06, relaxed\" is no single point, but has each structure converged again in HSE06. At each charge DFT relaxed starting structures about the site. Where a first round of those gave a form of the wanted sort, with an even number of electrons, a learned potential proposed more. The lowest form of that sort was taken, which needn't be the lowest in the cell. Where hops were searched, it then settled, step by step, into any lower minimum that it reaches with its charge kept, either over less than 0.2 eV or, if that minimum is no hop away, by a way no higher than its lowest hop. The film wasn't annealed about it. The two added O stay bonded: as a molecule at 0, a superoxide at −1 and a peroxide at −2. Unlike other even forms, the molecule was relaxed with spin, as a triplet, and has to keep at least 1.4 of its spin of 2 on its own atoms. Two separate added O may lie lower, and so may the charge −4, as two oxide ions. The first starts lay within about 3.5 Å of the chosen O, and were followed wherever they relaxed to. No dispersion correction was added, which would lower a molecule's energy in the film. Its turning and rattling are treated as harmonic vibrations, which is crude in a wide void. A hop moves the defect by over 1.5 Å, or changes which anions are bonded to each other. It keeps its charge all the way, and in r²SCAN has a barrier back of at least 0.15 eV. Ways on which the charge leaves for a band weren't aimed at, and don't count. A hop may only cross the void that it's in, and leaving that can take several times as much, so the lowest doesn't show how mobile it is. It starts beside its cell's widest void, so the barriers to leaving that are probably higher than those between narrower places. Only the triplet's moves to other voids were aimed at, and at most sites only to those in which the molecule has at least 1.6 of its spin. That shuts out narrow voids, and any where it shares its spin with the film's O. A way counts if it keeps 1.4 at every minimum, though it may have less at a saddle. Splitting, or bonding to the film's O as a singlet, may be easier. A hop's barrier is r²SCAN's highest saddle over the start, with no zero-point energy or correction for images. Where it has several, those within 0.1 eV of that one were tested too, and some lower ones, as where its prefactor is large. Its rate adds the waiting time over any of them that lengthens the wait by a quarter or more in some method. An untested one may still be the slowest. A rate is along that one way, and counts no time in any minimum but the start. A hop's end may fall further. A single hop may be undone, so these aren't the activation energies of diffusion. Climbing-image nudged elastic bands (NEBs) ran towards the likeliest neighbouring minima. A saddle was sought at each hump, and any that converged was relaxed down both sides, until saddles, or NEBs with no hump, joined the two ends, or a few rounds had run. The lowest hops found are given, with each sort of end in turn. Rates are from harmonic transition-state theory with quantum modes and no thermal expansion, times Skodje and Truhlar's tunnelling factor for a parabolic barrier. A prefactor is one saddle's rate divided by exp(−barrier/kT), so it includes the zero-point energy, which the barrier leaves out. Every method's rate has r²SCAN's prefactor, in which any other mode within 15 cm⁻¹ of zero counts as 15. The modes are the whole cell's, at the lower cutoff. Structures and charges are r²SCAN's. A way that was still unjoined after a few rounds of NEBs was dropped, unless those put it under every joined hop, in which case more were run. In, Ga and Zn count as bonded to O, F or N within 2.65, 2.35 and 2.5 Å, and to Cl within 0.35 more. Two anions are bonded within 2.1 Å, or 2.3 with Cl. A metal's count of O leaves out an added O₂. Its bond to O is broken or made if it passes that length by 0.15 Å on both sides.", "film's_making": "The film is modelled by 8 cubic, periodic and stoichiometric cells of 168 atoms, with no surface and no hydrogen of their own. A learned potential cooled each from a melt, at 3 K/ps from 1,900 to 700 K, at no pressure. r²SCAN relaxed the cells to zero pressure, though a cube keeps a shear stress of about 1 GPa, and aged them: it put a vacancy (neutral, and +2) or a proton at each O, or a hydride beside each metal atom, relaxed, undid that and relaxed again, and kept any form that was over 0.04 eV lower with no O–O or metal–metal bond. A wider search can still find lower ones. A sputtered or ALD film isn't made so, and its structure may differ.", "known_errors": "At 14 sites of seven such defects in two compositions, r²SCAN's search was repeated with about twice the starts and paths. Two, of F and Cl in an O's place, found lower starts and hadn't ended. Of the others' 14 lowest barriers, eight stayed within 0.05 eV, and six fell, by 3 to 23%, so a lower hop is often missed. Converged again in cells four times as large, in r²SCAN at the lower cutoff, 13 barriers moved by 0.06 eV (root mean square; 4% of their mean), and one of them by about 20%. Another, which moves 26 atoms, didn't converge there. At the same structures, 94 r²SCAN barriers, none of them O₂'s, differed in VASP by 0.05 eV (root mean square; 4% of their mean), and the oxide ion's by 9%. Against the RPA at the same structures, 131 barriers of F, Cl, N₂ and the oxide ion differed by 8% in r²SCAN, 4% in HSE06, 5% in DD-PBE0 and 14% in HISS (root mean squares, over their mean of 1.3 eV). These defects' prefactors weren't tested, and nor was the harmonic approximation.", "lab_check": "We know of no measured barrier or rate that is surely this defect's, so these values are unchecked.", "cell": {"atoms": "In24 Ga24 Zn24 O96", "side_Å": 12.95, "film's_density_g/cm³": 5.88}, "site": "cell 2, site 127, an O that was chosen beside its cell's widest void", "charges": [{"charge": "0", "start": {"it_is": "a triplet O₂ molecule", "bonds": ["O–O at 1.210 Å"], "its_anions": [{"atom": "O", "its_metals_(and_how_many_O_each_has)": "none", "Bader_charge_e": -0.08, "spin": 0.9}, {"atom": "O", "its_metals_(and_how_many_O_each_has)": "none", "Bader_charge_e": -0.04, "spin": 0.92}]}, "other_charges'_lowest_forms,_with_electrons_at_the_conduction_edge": {"−1": {"away_Å": 0.5, "over_this_start,_with_that_move_but_no_barrier_eV": {"r²SCAN": -0.36, "HSE06": -0.6, "DD-PBE0": -1.0, "HISS": -1.02, "HSE06, relaxed": -0.63}}, "−2": {"away_Å": 0.6, "over_this_start,_with_that_move_but_no_barrier_eV": {"r²SCAN": -0.55, "HSE06": -0.96, "DD-PBE0": -1.75, "HISS": -1.74, "HSE06, relaxed": -1.01}}}, "search": "12 relaxations at neighbouring places, 4 NEBs and 5 saddles, some of which may be the same", "hops": [{"hop": "O₂ moves to another place", "its_move_Å": 4.98, "saddles_on_the_way": 1, "film's_change": {"furthest_move": "O by 5.30 Å", "move_over_0.5_Å": "4 O and 2 Zn", "bonds_broken": "1 Zn–O", "bonds_made": "1 Ga–O and 2 Zn–O"}, "saddle": {"its_unstable_mode_moves_most": "O", "bonds": ["O–O at 1.208 Å"], "its_anions": [{"atom": "O", "its_metals_(and_how_many_O_each_has)": "none", "Bader_charge_e": -0.04, "spin": 0.95}, {"atom": "O", "its_metals_(and_how_many_O_each_has)": "none", "Bader_charge_e": -0.05, "spin": 0.93}], "atoms_within_3.5_Å_of_the_moving_O_xyz": "O 0.00 0.00 0.00; O 0.57 0.12 -1.06; O -1.67 1.19 -1.51; O 1.38 -2.14 -0.54; O 1.71 0.58 1.94; O -0.49 -1.44 2.52; Zn 1.88 2.10 0.87; In 0.85 -2.50 1.40; Zn -2.03 -0.44 -2.36; O 1.22 2.79 -0.82; Ga -0.52 2.61 -1.74; O -1.93 1.78 1.83; Zn 0.33 0.17 3.18; O 3.33 0.21 -0.85; In -3.01 1.77 0.01", "imaginary_wavenumber_cm⁻¹": 73}, "end": {"it_is": "a triplet O₂ molecule", "bonds": ["O–O at 1.223 Å"], "its_anions": [{"atom": "O", "its_metals_(and_how_many_O_each_has)": "none", "Bader_charge_e": -0.11, "spin": 0.85}, {"atom": "O", "its_metals_(and_how_many_O_each_has)": "none", "Bader_charge_e": -0.09, "spin": 0.88}]}, "end_over_the_start_eV": {"r²SCAN": 0.4, "HSE06": 0.55, "DD-PBE0": 0.55, "HISS": 0.61, "HSE06, relaxed": 0.54}, "barrier_eV": {"r²SCAN": 1.87, "HSE06": 1.87, "DD-PBE0": 1.86, "HISS": 1.88, "HSE06, relaxed": 1.87}, "barrier's_range_across_methods": {"eV": 0.03, "percent_of_their_mean": 1}, "zero-point_change_eV": 0.06, "rates": {"100 °C": {"prefactor_THz": 0.015, "log10_of_the_rate_per_second": {"r²SCAN": -15.0, "HSE06": -15.1, "DD-PBE0": -14.9, "HISS": -15.3, "HSE06, relaxed": -15.1}, "range_in_decades": 0.4}, "250 °C": {"prefactor_THz": 0.018, "log10_of_the_rate_per_second": {"r²SCAN": -7.7, "HSE06": -7.8, "DD-PBE0": -7.6, "HISS": -7.9, "HSE06, relaxed": -7.8}, "range_in_decades": 0.3}, "400 °C": {"prefactor_THz": 0.019, "log10_of_the_rate_per_second": {"r²SCAN": -3.7, "HSE06": -3.7, "DD-PBE0": -3.6, "HISS": -3.8, "HSE06, relaxed": -3.7}, "range_in_decades": 0.2}}}], "notes": ["In r²SCAN, HSE06, DD-PBE0, HISS and relaxed HSE06, another charge's lowest form lies under the top of every hop that was found, so it may sooner change its charge in a film that has free electrons. Doing so in place may take more."]}], "note_on_the_runs": "A run of rough relaxations has up to four, with the time of all and the steps of the longest.", "run_times": ["rough r²SCAN relaxations of a search, in our DFT code, 3 runs (170 atoms): 1,669 to 2,471 s each on 8 vCPUs (Intel Xeon).", "rough r²SCAN bands, with their saddles and descents, in our DFT code, 4 runs (170 atoms): 973 to 4,964 s each on 8 vCPUs (AMD EPYC, Intel Xeon).", "r²SCAN saddle search and single point, in our DFT code (170 atoms): 1,480 s on 16 vCPUs (Intel Xeon).", "single points in HSE06, DD-PBE0, HISS, with the search for lower states, in our DFT code, 2 runs (170 atoms): 186 to 235 s each on one H100.", "HSE06 saddle search and single point, in our DFT code (170 atoms): 89 s on one H100.", "r²SCAN relaxation and single point, in our DFT code (170 atoms): 1,296 s on 16 vCPUs (Intel Xeon).", "HSE06 relaxation and single point, in our DFT code (170 atoms): 69 s on one H100.", "the whole cell's rough r²SCAN force constants, by finite differences, in our DFT code, 2 runs (170 atoms): 327 to 357 s each on one H100."]}